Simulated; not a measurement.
{"formula": "CaCuGa", "space_group": "Imm2", "property": "orbital make-up of the electronic states", "method": {"name": "r²SCAN, with Löwdin's projections of the states", "program": "our DFT code", "known_error": "In our tests on 61 crystals, our DFT code and VASP agreed within 0.05 eV on a centre and 1 point on a share nine times in ten, but another choice of orbitals often changes a share by 10 to 60% of itself, and typically moves a centre by 0.1 eV, or by 0.3 for an early metal's d and 0.7 for a metal's p."}, "notes": ["Our DFT code projects the states on free atoms' orbitals, made orthogonal by Löwdin's method, and our own script averages over energy, so counts and shares are approximate.", "A shell's centre is the mean energy of the middle 80% of its filled states, over all its element's atoms, and its marks are the means around their 10% and 90% points. Its count includes its share of the bonds, so a formally empty shell has one too.", "Energies are from the Fermi level, and states are counted down to −12 eV, or −17 for Ga 4s and Ga 4p. A shell may have gaps between its marks, so its centre is a mean and needn't be a level. Weight in a distant band can pull a mark far out, and the centre too.", "Densities of states are of both spins, and are converged to about 5%, except beside narrow peaks and in dips. Those at the Fermi level are averaged over about 0.1 eV, so beside a steep edge they take in its tail.", "The rest of the states lies in shells that aren't named, such as most elements' outer s, or in no orbital, as between the atoms. Most metals' empty p shells aren't projected on, so their neighbours' counts and shares take in part of that weight.", "The empty d shell of Ca is projected on for the shares, and not for the counts.", "The d shell of Ca is wide enough to take in part of the neighbours' states, so its weight at the Fermi level can be too high."], "values": {"filled_shells": {"Cu 3d": {"electrons_per_atom": 9.8, "centre_eV": -2.94, "lower_mark_eV": -3.4, "upper_mark_eV": -2.3}, "Ga 4s": {"electrons_per_atom": 1.4, "centre_eV": -6.15, "lower_mark_eV": -8.1, "upper_mark_eV": -1.9}, "Ga 4p": {"electrons_per_atom": 3.0, "centre_eV": -2.03, "lower_mark_eV": -4.9, "upper_mark_eV": -0.3}}, "states_at_the_fermi_level_per_eV_per_atom": 0.4, "mean_states_per_eV_per_atom_in_ranges_from_the_fermi_level": {"−1.5 to 0 eV": 0.49, "−0.3 to 0 eV": 0.5, "0 to 0.3 eV": 0.35, "0 to 1.5 eV": 0.38}, "shares_at_the_fermi_level_percent": {"Ga 4p": 52, "Ca 3d": 27, "Cu 3d": 8, "Ga 4s": 3, "the rest": 10}, "states_at_the_fermi_level_per_eV_per_atom_of_its_element": {"Ca 3d": 0.32, "Cu 3d": 0.091, "Ga 4s": 0.039, "Ga 4p": 0.62}}, "structure": {"cell": {"a": 4.42, "b": 7.198, "c": 7.335}, "sites": [["Ca", "2a", 0, 0, 0], ["Ca", "2b", 0, 0.5, 0.1065], ["Cu", "4d", 0, 0.1898, 0.3883], ["Ga", "4d", 0, 0.3144, 0.7171]], "relaxed_in": "r²SCAN", "starting_structure": "a guess, made by putting other elements into another crystal's structure, and relaxing or resizing it with learned potentials"}, "ground_state": {"method": "r²SCAN", "program": "our DFT code", "energy_above_hull_meV_per_atom": 0, "magnetic_order": "none"}, "notes_on_the_results": {"notes": ["Within 1.5 eV of the Fermi level the density of states, per eV and atom and averaged over about 0.1 eV, is highest (0.62) at +1.00 eV. Within 1.5 eV of the Fermi level it is lowest (0.21) at the upper end of that range."]}, "run_times": {"this_property": ["Our DFT code, r²SCAN single point with density of states, 2 runs (6 atoms, 9×9×9 k-mesh, 17×17×17 k-mesh for the density of states): 30 to 34 s each on 16 vCPUs (AMD EPYC).", "Of these, the runs added for the analysis of the shells (methods run: r²SCAN) used 8.0 vCPU-minutes.", "Of these, the runs added for the analysis of the Fermi level (methods run: r²SCAN) used 9.1 vCPU-minutes.", "A calculation may also rest on runs that weren't added for it."]}}